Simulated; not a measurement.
{"material": "amorphous Al₄₂Si₄₀Ta₁₈ oxynitride with 21% N", "family": "silicate, aluminate and oxynitride glasses", "design": {"Al": 42, "Mg": 0, "Sr": 0, "La": 0, "Y": 0, "Sc": 0, "Ta": 18, "Ti": 0, "nitrogen": 21}, "nominal_atomic_percent": {"Al": 15.55, "Si": 14.81, "Ta": 6.66, "O": 49.76, "N": 13.23}, "method": "One small cell of this glass, which a learned potential quenched from the melt. r²SCAN in the DFT code relaxed the atoms without spin, in a cell whose volume the potential had set, and HSE06 was run on the result. A gap lies between a cell's highest filled and lowest empty levels at Γ, so tail and defect states count. The formation energy is from the elements' crystals and O₂ and N₂ molecules, with no correction. The quench is many orders of magnitude faster than any real melt's, and the glass has no hydrogen or pores, so a deposited film may be denser or lighter. This composition may crystallise, unmix or lose nitrogen when it is really melted.", "check_against_measurements": "None of these values has been checked against measurements.", "atoms_in_the_cell": {"Al": 13, "N": 11, "O": 42, "Si": 12, "Ta": 6}, "shows_crystalline_order": false, "formation_energy_ev_per_atom": -2.52, "r2scan_gap_ev": 3.032, "hse06_gap_ev": 3.986, "relaxation": {"converged": true, "steps": 9, "energy_change_ev": -0.26, "largest_force_left_ev_per_angstrom": 0.037}, "structure_from_the_learned_potential": {"cubic_cell_side_angstrom": 10.35, "positions_angstrom": {"Al": [[7.946, 0.846, 6.29], [4.871, 2.563, 6.53], [7.141, 9.944, 10.293], [8.728, 5.066, 6.916], [6.775, 6.708, 3.136], [8.586, 8.091, 5.443], [0.573, 4.536, 9.519], [0.215, 2.637, 7.675], [2.562, 9.818, 9.085], [0.076, 2.976, 1.746], [9.634, 5.862, 4.376], [5.265, 7.924, 8.185], [5.296, 0.289, 7.934]], "N": [[8.718, 9.483, 6.619], [6.923, 7.706, 4.663], [1.59, 3.131, 8.846], [0.756, 2.359, 5.936], [8.905, 0.003, 9.939], [5.09, 4.133, 5.461], [10.146, 7.187, 1.256], [0.49, 3.084, 3.534], [2.881, 0.895, 10.24], [0.062, 9.798, 2.082], [8.757, 1.954, 2.034]], "O": [[1.699, 7.941, 3.104], [8.6, 1.731, 4.829], [4.591, 6.195, 7.073], [0.958, 5.671, 3.981], [9.11, 4.256, 5.294], [9.803, 4.287, 8.072], [2.305, 1.247, 3.086], [6.294, 7.375, 1.57], [3.762, 1.698, 5.11], [3.81, 3.58, 3.102], [5.529, 6.281, 9.285], [0.406, 1.467, 0.785], [6.925, 0.018, 4.742], [7.653, 10.125, 1.704], [1.749, 3.574, 1.28], [9.174, 1.496, 7.589], [7.118, 5.101, 7.55], [1.752, 8.781, 0.017], [8.495, 5.772, 2.828], [4.535, 9.287, 4.661], [4.063, 3.835, 0.392], [6.647, 8.331, 9.521], [1.276, 6.114, 9.637], [2.931, 5.802, 2.13], [6.28, 1.431, 6.792], [7.916, 5.993, 0.144], [3.374, 9.598, 2.157], [6.503, 2.922, 3.528], [5.721, 5.369, 3.124], [3.947, 1.51, 7.777], [6.006, 0.548, 9.475], [5.86, 9.039, 6.881], [5.482, 0.91, 2.579], [10.049, 8.051, 8.892], [2.606, 4.33, 5.809], [4.049, 9.137, 8.5], [9.165, 6.529, 6.033], [9.611, 7.826, 3.954], [9.827, 4.44, 0.73], [4.823, 3.748, 8.115], [1.217, 10.261, 8.048], [3.417, 6.473, 4.666]], "Si": [[6.62, 6.949, 0.078], [9.825, 2.819, 4.851], [3.137, 4.241, 1.681], [0.147, 8.215, 2.624], [5.352, 3.996, 3.794], [3.907, 5.338, 5.729], [2.266, 6.463, 3.482], [0.655, 7.528, 10.106], [9.099, 5.831, 1.269], [6.054, 9.011, 5.205], [9.309, 0.502, 1.198], [5.6, 5.155, 7.998]], "Ta": [[4.03, 0.367, 3.53], [7.366, 1.274, 3.12], [3.305, 2.596, 9.362], [2.105, 2.822, 4.665], [9.722, 9.875, 8.239], [1.861, 0.19, 1.413]]}}, "structure_relaxed_by_dft": {"cubic_cell_side_angstrom": 10.35, "positions_angstrom": {"Al": [[7.926, 0.807, 6.287], [4.884, 2.577, 6.53], [7.106, 10.008, 10.339], [8.723, 5.052, 6.899], [6.774, 6.7, 3.134], [8.596, 8.077, 5.454], [0.588, 4.567, 9.486], [0.212, 2.59, 7.695], [2.53, 9.877, 9.091], [0.114, 2.976, 1.736], [9.642, 5.851, 4.36], [5.251, 7.977, 8.247], [5.277, 0.328, 7.959]], "N": [[8.669, 9.454, 6.648], [6.924, 7.677, 4.68], [1.585, 3.124, 8.864], [0.738, 2.357, 5.946], [8.87, 0.012, 9.948], [5.124, 4.147, 5.44], [10.139, 7.21, 1.239], [0.49, 3.07, 3.538], [2.871, 0.922, 10.281], [0.066, 9.806, 2.108], [8.746, 1.992, 2.002]], "O": [[1.702, 7.941, 3.088], [8.641, 1.654, 4.793], [4.538, 6.166, 7.051], [0.95, 5.669, 3.93], [9.089, 4.22, 5.278], [9.815, 4.278, 8.047], [2.316, 1.199, 3.153], [6.318, 7.383, 1.567], [3.816, 1.709, 5.105], [3.858, 3.568, 3.068], [5.528, 6.315, 9.254], [0.438, 1.44, 0.816], [6.876, 0.012, 4.773], [7.621, 10.13, 1.747], [1.792, 3.549, 1.301], [9.159, 1.49, 7.564], [7.104, 5.17, 7.513], [1.736, 8.808, 0.014], [8.495, 5.765, 2.807], [4.53, 9.226, 4.68], [4.067, 3.865, 0.36], [6.635, 8.365, 9.547], [1.284, 6.146, 9.611], [2.932, 5.797, 2.103], [6.267, 1.432, 6.822], [7.936, 6.019, 0.111], [3.44, 9.608, 2.158], [6.553, 2.923, 3.558], [5.733, 5.352, 3.072], [3.912, 1.534, 7.793], [5.954, 0.575, 9.507], [5.844, 9.033, 6.908], [5.469, 0.944, 2.574], [10.068, 8.066, 8.878], [2.607, 4.28, 5.797], [4.007, 9.165, 8.506], [9.197, 6.503, 6.014], [9.601, 7.811, 3.946], [9.861, 4.468, 0.716], [4.847, 3.756, 8.111], [1.171, 10.319, 8.071], [3.411, 6.432, 4.633]], "Si": [[6.632, 6.973, 0.072], [9.822, 2.795, 4.839], [3.171, 4.237, 1.677], [0.137, 8.212, 2.631], [5.366, 3.994, 3.775], [3.893, 5.304, 5.703], [2.264, 6.453, 3.443], [0.655, 7.546, 10.098], [9.109, 5.842, 1.256], [6.051, 8.98, 5.232], [9.32, 0.515, 1.193], [5.583, 5.177, 7.961]], "Ta": [[4.084, 0.332, 3.564], [7.381, 1.285, 3.123], [3.3, 2.584, 9.403], [2.084, 2.749, 4.677], [9.693, 9.875, 8.252], [1.873, 0.151, 1.474]]}}, "run_times": ["a learned potential's quench at 7 K/ps in LAMMPS, 4 melts to a run, 4 runs (400 to 402 atoms): 4,178 to 4,862 s each on 4 vCPUs (AMD EPYC).", "a learned potential's quench of 6 small cells in LAMMPS (84 atoms): 255 s on 4 vCPUs (AMD EPYC).", "r²SCAN relaxation, 6 runs (78 to 84 atoms): 41 to 93 s each on 16 vCPUs (Intel Xeon).", "r²SCAN single point, 6 runs (78 to 84 atoms): 8 to 22 s each on 16 vCPUs (AMD EPYC, Intel Xeon).", "HSE06 single point, 6 runs (78 to 84 atoms): 13 to 45 s each on 16 vCPUs (AMD EPYC, Intel Xeon)."]}